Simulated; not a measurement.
{"series": "The cleavage of hcp crystals on (0 0 0 1), with Hf on their sites, 1 in 4 cells", "what_changes": "the crystal", "about": "These values are gathered from the members' own records, and the series may have further members that aren't given here. A pair of members is compared in the methods that have both. The methods disagree on it if two put it in opposite orders, each by more than any stated margin, and it's otherwise too close to tell if one is within that margin. Signs are counted likewise. A percentage is null where the mean size is within the margin. Agreement between methods doesn't show that they're right.", "quantities": [{"quantity": "the change in the relaxed work of separation, in eV for each guest", "methods_and_checks": [{"for": ["Co"], "about": "The work of separation is the energy to part the crystal at a cut, per unit area, and so is the sum of the two new faces' energies. The rigid one moves the two sides apart with no atom relaxed, and the traction is its slope with the opening. The relaxed work's change for each guest is the guest's energy on the new face less that in the crystal, which is the segregation energy in Rice and Wang's theory of embrittlement. A negative one weakens the crystal. The number of guests is fixed, as in a fast fracture, and every cell is neutral. PBEsol relaxed a member in VASP 6.6.1 (a patched build), and any other functional is a single point on its structures, strained to its own lattice but for HSE06 and r²SCAN+rVV10. On the cases calculated so far, the main method missed its check against published measurements, most of them taken from abstracts or at second hand: against solutes' measured enthalpies of segregation to elements' surfaces, the sign was right in 63 of 69. The size was off by 85% (0.33 eV) at the median of 30, and typically 1.7 times the measured one, and the order was right in 87% of the pairs whose measurements differ by over 30%."}, {"for": ["Ru"], "about": "The work of separation is the energy to part the crystal at a cut, per unit area, and so is the sum of the two new faces' energies. The rigid one moves the two sides apart with no atom relaxed, and the traction is its slope with the opening. The relaxed work's change for each guest is the guest's energy on the new face less that in the crystal, which is the segregation energy in Rice and Wang's theory of embrittlement. A negative one weakens the crystal. The number of guests is fixed, as in a fast fracture, and every cell is neutral. r²SCAN relaxed a member in VASP 6.6.1 (a patched build), and any other functional is a single point on its structures, strained to its own lattice but for HSE06 and r²SCAN+rVV10. On the cases calculated so far, the main method missed its check against published measurements, most of them taken from abstracts or at second hand: against solutes' measured enthalpies of segregation to elements' surfaces, the sign was right in 63 of 69. The size was off by 85% (0.33 eV) at the median of 30, and typically 1.7 times the measured one, and the order was right in 87% of the pairs whose measurements differ by over 30%."}], "members": [{"member": "Co", "PBEsol": -0.87, "r2SCAN": -0.71, "RPBE": -0.66, "r2SCAN+rVV10": -0.74}, {"member": "Ru", "r2SCAN": -0.68, "PBEsol": -0.84, "RPBE": -0.65, "r2SCAN+rVV10": -0.71}], "agreement": {"margin": 0.03, "all methods": {"on_each_member's_sign": {"agree": 2, "disagree": 0}, "on_each_pair's_order": {"agree": 0, "disagree": 0, "too_close_to_tell": 1}}, "r2SCAN against PBEsol": {"on_each_member's_sign": {"agree": 2, "disagree": 0}, "on_each_pair's_order": {"agree": 0, "disagree": 0, "too_close_to_tell": 1}, "mean_difference": 0.16, "mean_absolute_difference_as_percent_of_the_mean_size": 18.7, "mean_absolute_difference_in_changes_between_members_as_percent_of_their_mean_size": 0.0}, "RPBE against PBEsol": {"on_each_member's_sign": {"agree": 2, "disagree": 0}, "on_each_pair's_order": {"agree": 0, "disagree": 0, "too_close_to_tell": 1}, "mean_difference": 0.2, "mean_absolute_difference_as_percent_of_the_mean_size": 23.4, "mean_absolute_difference_in_changes_between_members_as_percent_of_their_mean_size": 66.7}, "r2SCAN+rVV10 against PBEsol": {"on_each_member's_sign": {"agree": 2, "disagree": 0}, "on_each_pair's_order": {"agree": 0, "disagree": 0, "too_close_to_tell": 1}, "mean_difference": 0.13, "mean_absolute_difference_as_percent_of_the_mean_size": 15.2, "mean_absolute_difference_in_changes_between_members_as_percent_of_their_mean_size": 0.0}}}, {"quantity": "the change in the peak of the rigid traction, in per cent", "methods_and_checks": [{"for": ["Co"], "about": "The work of separation is the energy to part the crystal at a cut, per unit area, and so is the sum of the two new faces' energies. The rigid one moves the two sides apart with no atom relaxed, and the traction is its slope with the opening. The relaxed work's change for each guest is the guest's energy on the new face less that in the crystal, which is the segregation energy in Rice and Wang's theory of embrittlement. A negative one weakens the crystal. The number of guests is fixed, as in a fast fracture, and every cell is neutral. PBEsol relaxed a member in VASP 6.6.1 (a patched build), and any other functional is a single point on its structures, strained to its own lattice but for HSE06 and r²SCAN+rVV10. On the cases calculated so far, the main method missed its check against published measurements, most of them taken from abstracts or at second hand: against solutes' measured enthalpies of segregation to elements' surfaces, the sign was right in 63 of 69. The size was off by 85% (0.33 eV) at the median of 30, and typically 1.7 times the measured one, and the order was right in 87% of the pairs whose measurements differ by over 30%."}, {"for": ["Ru"], "about": "The work of separation is the energy to part the crystal at a cut, per unit area, and so is the sum of the two new faces' energies. The rigid one moves the two sides apart with no atom relaxed, and the traction is its slope with the opening. The relaxed work's change for each guest is the guest's energy on the new face less that in the crystal, which is the segregation energy in Rice and Wang's theory of embrittlement. A negative one weakens the crystal. The number of guests is fixed, as in a fast fracture, and every cell is neutral. r²SCAN relaxed a member in VASP 6.6.1 (a patched build), and any other functional is a single point on its structures, strained to its own lattice but for HSE06 and r²SCAN+rVV10. On the cases calculated so far, the main method missed its check against published measurements, most of them taken from abstracts or at second hand: against solutes' measured enthalpies of segregation to elements' surfaces, the sign was right in 63 of 69. The size was off by 85% (0.33 eV) at the median of 30, and typically 1.7 times the measured one, and the order was right in 87% of the pairs whose measurements differ by over 30%."}], "members": [{"member": "Co", "PBEsol": -7.7, "r2SCAN": -8.0, "RPBE": -7.0, "r2SCAN+rVV10": -7.8}, {"member": "Ru", "r2SCAN": -7.7, "PBEsol": -8.4, "RPBE": -8.5, "r2SCAN+rVV10": -7.5}], "agreement": {"margin": 1.0, "all methods": {"on_each_member's_sign": {"agree": 2, "disagree": 0}, "on_each_pair's_order": {"agree": 0, "disagree": 0, "too_close_to_tell": 1}}, "r2SCAN against PBEsol": {"on_each_member's_sign": {"agree": 2, "disagree": 0}, "on_each_pair's_order": {"agree": 0, "disagree": 0, "too_close_to_tell": 1}, "mean_difference": 0.2, "mean_absolute_difference_as_percent_of_the_mean_size": 6.2, "mean_absolute_difference_in_changes_between_members_as_percent_of_their_mean_size": null}, "RPBE against PBEsol": {"on_each_member's_sign": {"agree": 2, "disagree": 0}, "on_each_pair's_order": {"agree": 0, "disagree": 0, "too_close_to_tell": 1}, "mean_difference": 0.3, "mean_absolute_difference_as_percent_of_the_mean_size": 5.0, "mean_absolute_difference_in_changes_between_members_as_percent_of_their_mean_size": null}, "r2SCAN+rVV10 against PBEsol": {"on_each_member's_sign": {"agree": 2, "disagree": 0}, "on_each_pair's_order": {"agree": 0, "disagree": 0, "too_close_to_tell": 1}, "mean_difference": 0.4, "mean_absolute_difference_as_percent_of_the_mean_size": 6.2, "mean_absolute_difference_in_changes_between_members_as_percent_of_their_mean_size": null}}}]}